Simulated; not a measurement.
{"material": "I4₁md TaP(103) on Ia-3 Lu₂O₃(110)", "family": "metals on semiconductors and insulators", "design": {"substrate": "Lu2O3", "film": "TaP", "fit": 1}, "method": "One abrupt interface between two stoichiometric slabs in vacuum, at 0 K, with the film strained to the substrate. Indices are on the axes of each space group's standard setting. Each crystal was relaxed beforehand in r²SCAN+rVV10 in VASP. The learned potential PET-MAD ranked its faces and endings, and with D3 chose the arrangement, and but for magnetic metals and some other magnets set the film's thinning and inner displacements and each slab's far face, which DFT holds as they are. r²SCAN+rVV10 in our DFT code (PAW, 480 eV, dipole correction) relaxed up to 6 Å on each side of the interface, and the same atoms of each slab alone, for up to three pairs of endings. The values are those of the pair with the highest work of separation less the cost of its two cuts, which is the potential's less what the bare slabs gain in DFT. Band edges are those of the unstrained bulk crystals in HSE06, plus any spin–orbit shift from r²SCAN in VASP, lined up by the atoms' potentials in each slab's middle, and followed to the interface along any field there.", "check_against_measurements": {"summary": "The barriers were compared with published measurements on 249 pairs, whatever face was measured and with a pair's two barriers related by its measured gap, and were 0.45 eV off for electrons and 0.53 for holes (root mean square), with the largest misses on wide gaps. Their differences between two substrates under one metal beat predicting none, though for electrons only narrowly without the gaps of over 5 eV, but those between two metals on one substrate didn't: they were 0.44 eV off against 0.38, though 70% of those measured at 0.2 eV or more had the right sign. The works were compared with those of 62 pairs, mostly from liquid drops on ceramics or glass and then raised by 28% (the median by which the solid metals' calculated surface energies exceed their liquids' measured surface tensions), and were 0.76 J/m² too high on average, most of all on nitrides, SiC and diamond, and their differences were worse than predicting none (1.04 against 0.54 J/m²). The dipole is unchecked. Where two metals' barriers were calculated to differ by 0.65 eV or more, the measured difference was typically a third of that, so a ranking of metals is the calculation's, and may not hold in real contacts. The 25 electron barriers that were calculated at 0.6 eV or less, with 1.5 eV or more for holes, were 0.5 eV too low on average. About a fifth of the library was added after this comparison: most of its magnets, ordered alloys and semimetals, every crystal of over 24 atoms, and those with Pr, Nd or a noble gas. Eleven electron barriers with those metals, seven of them Cr's, were then 0.77 eV off, or 0.43 without Cr on BN, which was 2.2 eV too low. Three more were stopped unfinished.", "properties": {"electron barrier": {"bar": "missed, with an error in a change of substrate of 0.63 eV, against a bar of 0.40 and 1.31 for predicting no change", "least_change_taken_as_resolved": "0.65 eV"}, "hole barrier": {"bar": "missed, with an error in a change of substrate of 0.80 eV, against a bar of 0.40 and 1.71 for predicting no change", "least_change_taken_as_resolved": "0.8 eV"}}, "failed": {"a barrier's change between two metals on one substrate": "an error of 0.44 eV, against a bar of 0.40 and 0.38 for predicting no change", "work of separation": "an error in a change of 1.04 J/m², against a bar of 0.45 and 0.54 for predicting no change"}}, "warnings": ["The 4f electrons of Lu are held in the core, as for a trivalent atom, by pslibrary's PAW files with an added f projector that was set by agreement with VASP.", "Only those faces of Lu₂O₃ that have small cells were tried, so it may have one of lower energy.", "Nothing tests how far the two crystals would react in time, or whether this interface could be grown. Other faces, endings or oxygen contents can give very different values."], "caution": "Some of these results are doubtful; see the notes after them.", "substrate": {"formula": "Lu2O3", "space_group": "Ia-3", "face": "(110)", "cells_in_the_ending": 1, "outer_planes_before_relaxing": "Lu₃O₃, LuO₃ at 0.4 Å, LuO₃ at 1.8 Å, Lu₃O₂ at 2.2 Å", "on_the_relaxed_bare_face": "each element's outermost atom lies at a depth of 0.0 Å for O and 0.1 Å for Lu", "hse06_gap_eV": 5.72, "r2scan_rvv10_gap_without_spin_orbit_coupling_eV": 4.64, "spin_orbit_coupling_included": true, "bare_ionisation_energy_eV": 6.0, "bare_electron_affinity_eV": 0.29}, "film": {"formula": "TaP", "space_group": "I4_1md", "face": "(103)", "cells_in_the_ending": 1, "outer_planes_before_relaxing": "P, TaP at 0.6 Å, Ta at 1.2 Å, P at 2.5 Å", "on_the_relaxed_bare_face": "each element's outermost atom lies at a depth of 0.0 Å for P and 0.8 Å for Ta", "note": "The lattice lengths are the unstrained crystal's, and the bare levels the strained film's.", "bare_work_function_eV": 5.01}, "fit": "3 cells of TaP(103) on 1 of Lu₂O₃(110), with [3-3-1] along [1-1-1], in 74.1 Å² and 160 atoms; the film is strained by +2.9% and −4.1% in the plane and +0.3% along its normal", "values": {"electron_barrier_eV": 2.29, "hole_barrier_eV": 3.43, "work_of_separation_J_per_m2": 1.42, "shortest_distance_across_A": 2.03, "interface_dipole_eV": 2.43}, "standard_errors": {"electron_barrier_eV": 0.01, "hole_barrier_eV": 0.01, "interface_dipole_eV": 0.11, "shortest_distance_across_A": 0.02}, "definitions": {"electron_barrier_eV": "The substrate's conduction edge less the Fermi level.", "hole_barrier_eV": "The Fermi level less the substrate's valence edge.", "work_of_separation_J_per_m2": "The energy to part the interface into two relaxed slabs, with the film still strained.", "shortest_distance_across_A": "The shortest distance between an atom of the substrate and one of the film.", "interface_dipole_eV": "How far joining raises the film's levels against the substrate's, from where a common vacuum level puts them.", "standard_errors": "Rough allowances for tied endings, a field in a slab, charge in r²SCAN's bands or a semimetal's gap on the k-mesh. They aren't statistical, and leave out the method's own error."}, "search": ["the learned potential PET-MAD, with D3's dispersion, relaxed 32 placings of 2 pairs of endings, and has a work of separation of 1.54 J/m² for this one", "Lu₂O₃ ends, before relaxing and in one cell of its face, in Lu₃O₃, LuO₃ at 0.4 Å, LuO₃ at 1.8 Å, Lu₃O₂ at 2.2 Å", "TaP ends, before relaxing and in one cell of its face, in P, TaP at 0.6 Å, Ta at 1.2 Å, P at 2.5 Å"], "other_endings": ["in the same DFT with Lu₂O₃ ending in LuO₃, Lu₃O₂ at 0.4 Å, O at 0.6 Å, Lu₃O₃ at 2.0 Å, which ranks 0.00 J/m² behind: electron barrier 2.30 eV, hole barrier 3.42 eV, dipole +2.21 eV and work of separation 1.42 J/m², with a bare ionisation energy of 6.21 eV for Lu₂O₃ and Ta–O nearest across (its joined cell's furthest atom, of O, moved 1.00 Å)", "another pair of endings ties with the first, in this ranking or in the potential's alone, so its values could have come first"], "bonding": "shortest distance across 2.03 Å (Ta–O, the film's atom first); contacts within 1.17 times their covalent radii and 0.7 Å of both atoms' shortest: Ta–O 4.0 per nm² at 2.03–2.22 Å, P–Lu 8.1 per nm² at 2.57–2.98 Å", "structure": {"cell_A": [[8.868, 0.0, 0.0], [-2.956, 8.36, 0.0], [0.0, 0.0, 43.2]], "symbols": "O Lu O O Lu Lu O O Lu O Lu O O O Lu Lu O O O Lu O Lu O O Lu Lu O O Lu O Lu O O O Lu Lu O O O Lu O Lu O O Lu Lu O O Lu O Lu O O O Lu Lu O O O Lu O Lu O O Lu Lu O O Lu O Lu O O O Lu Lu O O O Lu O Lu O O Lu Lu O O Lu O Lu O O O Lu Lu O O O Lu Ta Ta P P Ta Ta P P Ta Ta P P Ta Ta P P Ta Ta P P Ta Ta P P Ta Ta P P Ta Ta P P Ta Ta P P Ta Ta P P Ta Ta P P Ta Ta P P Ta Ta P P Ta Ta P P Ta Ta P P", "substrate_atoms": 100, "positions_from_the_learned_potential_A": [[0.83, 4.13, 6.76], [4.18, 0.21, 6.99], [3.72, 2.29, 6.84], [6.44, 5.72, 6.98], [1.49, 2.15, 7.16], [4.46, 6.32, 7.2], [2.37, 6.75, 7.0], [8.2, 1.87, 7.35], [-1.2, 4.03, 7.34], [2.19, 0.01, 7.38], [1.67, 5.17, 8.43], [5.08, 7.59, 8.71], [5.08, 0.77, 8.77], [3.91, 5.05, 8.74], [4.25, 2.89, 8.85], [-1.66, 7.02, 8.76], [6.37, 3.28, 9.01], [2.0, 3.0, 9.04], [-0.44, 5.22, 9.0], [7.23, 1.23, 9.1], [-0.72, 8.26, 10.36], [4.23, 6.41, 10.49], [1.97, 6.21, 10.44], [-0.43, 2.23, 10.63], [-1.47, 4.19, 10.7], [1.47, 8.36, 10.72], [6.36, 6.13, 10.78], [3.94, 2.16, 10.94], [1.69, 1.96, 10.93], [6.63, 0.07, 11.04], [-1.28, 7.18, 12.29], [6.36, 3.13, 12.37], [3.93, 5.41, 12.37], [-0.45, 5.08, 12.45], [1.67, 5.5, 12.53], [7.59, 1.32, 12.53], [1.98, 3.36, 12.61], [0.83, 7.59, 12.69], [0.83, 0.77, 12.69], [4.24, 3.27, 12.77], [3.79, 8.36, 14.02], [7.19, 4.32, 14.1], [-2.25, 6.5, 14.11], [3.66, 1.77, 14.26], [4.43, 6.27, 14.34], [1.48, 2.09, 14.34], [-0.7, 2.41, 14.43], [2.25, 6.04, 14.58], [1.67, 8.22, 14.58], [5.08, 4.18, 14.66], [7.59, 0.91, 15.91], [2.12, 3.41, 15.99], [-0.83, 4.95, 15.99], [0.97, 0.82, 16.07], [-1.67, 7.04, 16.15], [4.24, 2.86, 16.15], [0.45, 7.46, 16.23], [4.94, 7.13, 16.31], [5.46, 1.05, 16.31], [1.28, 5.36, 16.39], [5.21, 4.09, 17.64], [1.28, 2.23, 17.72], [7.9, 2.05, 17.73], [2.51, 6.41, 17.88], [4.43, -0.0, 17.96], [-1.48, 4.18, 17.96], [3.4, 1.95, 18.05], [-1.98, 6.31, 18.2], [4.63, 6.13, 18.2], [0.7, 4.27, 18.28], [4.63, 2.99, 19.53], [0.46, 7.34, 19.66], [0.96, 1.26, 19.64], [5.48, 0.88, 19.74], [7.58, 1.34, 19.82], [1.64, 5.5, 19.8], [4.96, 7.56, 19.8], [6.75, 3.45, 20.04], [3.74, 4.93, 19.91], [-1.68, 7.48, 19.98], [0.75, 4.29, 21.43], [4.24, 0.11, 21.41], [3.68, 2.26, 21.31], [6.68, 5.96, 21.53], [1.45, 2.13, 21.64], [4.41, 6.28, 21.56], [2.26, 6.62, 21.72], [8.1, 1.91, 21.94], [-1.31, 4.04, 21.98], [2.12, 0.06, 21.89], [1.81, 5.09, 23.27], [5.07, 7.74, 22.95], [4.98, 0.76, 23.71], [3.96, 4.94, 23.07], [4.22, 2.92, 23.26], [-1.81, 7.19, 23.26], [6.53, 3.25, 23.84], [2.09, 2.98, 23.46], [-0.23, 5.76, 23.9], [7.17, 1.06, 23.76], [4.03, 3.09, 36.28], [6.59, 1.28, 35.85], [1.58, 2.74, 36.44], [4.26, 0.84, 35.39], [2.38, 4.26, 34.31], [4.85, 2.51, 33.52], [6.89, 1.07, 33.5], [2.43, 2.13, 32.89], [2.6, 8.28, 31.68], [3.12, 3.73, 31.03], [5.13, 2.31, 31.04], [7.62, 0.55, 30.36], [3.84, 1.13, 29.17], [3.37, 7.75, 28.5], [3.4, 3.52, 28.6], [5.91, 1.76, 27.82], [2.08, 2.31, 26.77], [4.63, 0.6, 25.87], [3.68, 7.52, 25.98], [4.2, 2.98, 25.82], [6.0, 5.88, 36.28], [-0.31, 4.07, 35.85], [3.55, 5.52, 36.44], [6.23, 3.63, 35.39], [4.35, 7.05, 34.31], [6.82, 5.3, 33.52], [-0.0, 3.86, 33.5], [4.4, 4.92, 32.89], [7.53, 2.71, 31.68], [5.09, 6.52, 31.03], [-1.77, 5.09, 31.04], [0.72, 3.33, 30.37], [5.81, 3.93, 29.18], [-0.58, 2.17, 28.5], [5.4, 6.34, 28.58], [-1.0, 4.56, 27.84], [4.09, 5.19, 26.8], [6.57, 3.42, 25.94], [-0.26, 1.97, 25.99], [6.09, 5.8, 25.44], [2.06, 0.31, 36.28], [1.66, 6.86, 35.85], [5.52, 8.31, 36.44], [-0.67, 6.41, 35.39], [0.41, 1.47, 34.31], [-0.08, 8.08, 33.52], [1.97, 6.64, 33.5], [-2.5, 7.71, 32.89], [0.63, 5.5, 31.68], [1.15, 0.95, 31.03], [0.2, 7.88, 31.04], [2.7, 6.13, 30.37], [-1.08, 6.71, 29.18], [1.39, 4.96, 28.52], [1.43, 0.73, 28.58], [0.97, 7.35, 27.79], [-2.8, 7.94, 26.74], [-0.33, 6.11, 25.92], [1.72, 4.72, 26.08], [2.22, 0.18, 25.38]], "relaxed_positions_A": [[0.83, 4.13, 6.76], [4.18, 0.21, 6.99], [3.72, 2.29, 6.84], [6.44, 5.72, 6.98], [1.49, 2.15, 7.16], [4.46, 6.32, 7.2], [2.37, 6.75, 7.0], [8.2, 1.87, 7.35], [-1.2, 4.03, 7.34], [2.19, 0.01, 7.38], [1.67, 5.17, 8.43], [5.08, 7.59, 8.71], [5.08, 0.77, 8.77], [3.91, 5.05, 8.74], [4.25, 2.89, 8.85], [-1.66, 7.02, 8.76], [6.37, 3.28, 9.01], [2.0, 3.0, 9.04], [-0.44, 5.22, 9.0], [7.23, 1.23, 9.1], [-0.72, 8.26, 10.36], [4.23, 6.41, 10.49], [1.97, 6.21, 10.44], [-0.43, 2.23, 10.63], [-1.47, 4.19, 10.7], [1.47, 8.36, 10.72], [6.36, 6.13, 10.78], [3.94, 2.16, 10.94], [1.69, 1.96, 10.93], [6.63, 0.07, 11.04], [-1.28, 7.18, 12.29], [6.36, 3.13, 12.37], [3.93, 5.41, 12.37], [-0.45, 5.08, 12.45], [1.67, 5.5, 12.53], [7.59, 1.32, 12.53], [1.98, 3.36, 12.61], [0.83, 7.59, 12.69], [0.83, 0.77, 12.69], [4.24, 3.27, 12.77], [3.79, 8.36, 14.02], [7.19, 4.32, 14.1], [-2.25, 6.5, 14.11], [3.66, 1.77, 14.26], [4.43, 6.27, 14.34], [1.48, 2.09, 14.34], [-0.7, 2.41, 14.43], [2.25, 6.04, 14.58], [1.67, 8.22, 14.58], [5.08, 4.18, 14.66], [7.59, 0.91, 15.91], [2.12, 3.41, 15.99], [-0.83, 4.95, 15.99], [0.97, 0.82, 16.07], [-1.67, 7.04, 16.15], [4.24, 2.86, 16.15], [0.45, 7.46, 16.23], [4.94, 7.13, 16.31], [5.46, 1.05, 16.31], [1.28, 5.36, 16.39], [5.21, 4.09, 17.64], [1.28, 2.23, 17.72], [7.9, 2.05, 17.73], [2.51, 6.41, 17.88], [4.43, 0.0, 17.96], [-1.48, 4.18, 17.96], [3.4, 1.95, 18.05], [-1.98, 6.31, 18.2], [4.63, 6.13, 18.2], [0.7, 4.27, 18.28], [4.64, 3.0, 19.5], [0.46, 7.34, 19.63], [0.95, 1.26, 19.61], [5.47, 0.89, 19.71], [7.58, 1.33, 19.79], [1.66, 5.51, 19.78], [4.97, 7.56, 19.77], [6.75, 3.44, 19.99], [3.76, 4.94, 19.88], [-1.68, 7.49, 19.96], [0.77, 4.27, 21.37], [4.22, 0.11, 21.37], [3.66, 2.24, 21.25], [6.68, 5.95, 21.48], [1.45, 2.12, 21.61], [4.41, 6.3, 21.54], [2.26, 6.62, 21.65], [8.11, 1.92, 21.86], [-1.3, 4.03, 21.91], [2.12, 0.05, 21.84], [1.81, 5.06, 23.17], [5.11, 7.76, 22.89], [4.99, 0.77, 23.58], [3.93, 4.92, 22.98], [4.22, 2.92, 23.18], [-1.8, 7.16, 23.19], [6.52, 3.23, 23.72], [2.1, 2.98, 23.39], [-0.21, 5.74, 23.83], [7.16, 1.07, 23.67], [4.03, 3.1, 36.22], [6.59, 1.3, 35.79], [1.58, 2.75, 36.38], [4.26, 0.85, 35.33], [2.38, 4.27, 34.25], [4.85, 2.52, 33.46], [6.89, 1.08, 33.43], [2.43, 2.15, 32.83], [2.6, 8.3, 31.62], [3.12, 3.75, 30.97], [5.13, 2.32, 30.98], [7.62, 0.56, 30.31], [3.85, 1.13, 29.11], [3.38, 7.75, 28.43], [3.39, 3.53, 28.52], [5.92, 1.76, 27.77], [2.09, 2.31, 26.68], [4.67, 0.61, 25.77], [3.73, 7.54, 25.92], [4.21, 2.96, 25.75], [6.0, 5.89, 36.22], [-0.31, 4.08, 35.79], [3.55, 5.53, 36.38], [6.23, 3.64, 35.33], [4.35, 7.06, 34.25], [6.82, 5.31, 33.46], [-0.0, 3.87, 33.43], [4.4, 4.93, 32.83], [7.53, 2.72, 31.62], [5.09, 6.53, 30.97], [-1.77, 5.11, 30.98], [0.72, 3.35, 30.31], [5.81, 3.92, 29.11], [-0.57, 2.16, 28.44], [5.41, 6.34, 28.51], [-1.0, 4.56, 27.76], [4.12, 5.19, 26.72], [6.57, 3.38, 25.85], [-0.27, 1.93, 25.92], [6.12, 5.78, 25.38], [2.06, 0.32, 36.22], [1.66, 6.87, 35.79], [5.52, 8.32, 36.38], [-0.67, 6.42, 35.33], [0.41, 1.48, 34.25], [-0.08, 8.09, 33.46], [1.97, 6.65, 33.43], [-2.5, 7.72, 32.83], [0.63, 5.51, 31.62], [1.15, 0.96, 30.97], [0.2, 7.89, 30.98], [2.7, 6.14, 30.31], [-1.06, 6.71, 29.11], [1.4, 4.97, 28.46], [1.44, 0.74, 28.5], [0.99, 7.36, 27.72], [-2.75, 7.92, 26.66], [-0.28, 6.08, 25.83], [1.77, 4.73, 26.01], [2.26, 0.16, 25.33]], "largest_force_eV_per_A": 0.008}, "notes_on_the_results": {"known_limit": "Against measurements of liquid metals on crystals with a gap, this method's works of separation did worse than predicting no change. They are those of ideal, clean faces, and can be many times the measured ones, above all on diamond, SiC and nitrides. Where our DFT code holds a lanthanide's 4f shell in the core, it uses pslibrary's PAW files with an added f projector. That projector was set by agreement with VASP, so a repeat in VASP isn't wholly independent. ", "warnings": ["TaP has few states at its Fermi level, which its faces, strain or doping can therefore move, and it's calculated without spin–orbit coupling."]}, "run_times": ["structure search with the learned potential PET-MAD and D3 (160 atoms): 365 s on 16 vCPUs (AMD EPYC).", "r²SCAN+rVV10 potentials and edges of a bulk crystal in our DFT code (40 atoms): 13 s on 16 vCPUs (AMD EPYC).", "HSE06 band edges of a bulk crystal in our DFT code (40 atoms): 102 s on 60 vCPUs (AMD EPYC).", "r²SCAN+rVV10 relaxation of a slab in our DFT code, 5 runs (100 to 160 atoms): 168 to 3,820 s each on 16 vCPUs (AMD EPYC, Intel Xeon).", "r²SCAN+rVV10 single point of a slab in our DFT code, 2 runs (160 atoms): 1,558 to 1,591 s each on 60 vCPUs (Intel Xeon).", "r²SCAN+rVV10 single point of a slab in our DFT code, 2 runs (100 atoms): 929 to 1,102 s each on 16 vCPUs (Intel Xeon).", "r²SCAN+rVV10 relaxation of a slab in our DFT code (60 atoms): 54 s on 16 vCPUs (Intel Xeon).", "r²SCAN+rVV10 single point of a slab in our DFT code (60 atoms): 277 s on 16 vCPUs (Intel Xeon)."]}